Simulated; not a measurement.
{"material": "Cmcm Nb₂B₃(010) on P4₂/mnm MgF₂(110)", "family": "metals on semiconductors and insulators", "design": {"substrate": "MgF2", "film": "Nb2B3", "fit": 1}, "method": "One abrupt interface between two stoichiometric slabs in vacuum, at 0 K, with the film strained to the substrate. Indices are on the axes of each space group's standard setting. Each crystal was relaxed beforehand in r²SCAN+rVV10 in VASP. The learned potential PET-MAD ranked its faces and endings, and with D3 chose the arrangement, and but for magnetic metals and some other magnets set the film's thinning and inner displacements and each slab's far face, which DFT holds as they are. r²SCAN+rVV10 in our DFT code (PAW, 480 eV, dipole correction) relaxed up to 6 Å on each side of the interface, and the same atoms of each slab alone, for up to three pairs of endings. The values are those of the pair with the highest work of separation less the cost of its two cuts, which is the potential's less what the bare slabs gain in DFT. Band edges are those of the unstrained bulk crystals in HSE06, plus any spin–orbit shift from r²SCAN in VASP, lined up by the atoms' potentials in each slab's middle, and followed to the interface along any field there.", "check_against_measurements": {"summary": "The barriers were compared with published measurements on 249 pairs, whatever face was measured and with a pair's two barriers related by its measured gap, and were 0.45 eV off for electrons and 0.53 for holes (root mean square), with the largest misses on wide gaps. Their differences between two substrates under one metal beat predicting none, though for electrons only narrowly without the gaps of over 5 eV, but those between two metals on one substrate didn't: they were 0.44 eV off against 0.38, though 70% of those measured at 0.2 eV or more had the right sign. The works were compared with those of 62 pairs, mostly from liquid drops on ceramics or glass and then raised by 28% (the median by which the solid metals' calculated surface energies exceed their liquids' measured surface tensions), and were 0.76 J/m² too high on average, most of all on nitrides, SiC and diamond, and their differences were worse than predicting none (1.04 against 0.54 J/m²). The dipole is unchecked. Where two metals' barriers were calculated to differ by 0.65 eV or more, the measured difference was typically a third of that, so a ranking of metals is the calculation's, and may not hold in real contacts. The 25 electron barriers that were calculated at 0.6 eV or less, with 1.5 eV or more for holes, were 0.5 eV too low on average. About a fifth of the library was added after this comparison: most of its magnets, ordered alloys and semimetals, every crystal of over 24 atoms, and those with Pr, Nd or a noble gas. Eleven electron barriers with those metals, seven of them Cr's, were then 0.77 eV off, or 0.43 without Cr on BN, which was 2.2 eV too low. Three more were stopped unfinished.", "properties": {"electron barrier": {"bar": "missed, with an error in a change of substrate of 0.63 eV, against a bar of 0.40 and 1.31 for predicting no change", "least_change_taken_as_resolved": "0.65 eV"}, "hole barrier": {"bar": "missed, with an error in a change of substrate of 0.80 eV, against a bar of 0.40 and 1.71 for predicting no change", "least_change_taken_as_resolved": "0.8 eV"}}, "failed": {"a barrier's change between two metals on one substrate": "an error of 0.44 eV, against a bar of 0.40 and 0.38 for predicting no change", "work of separation": "an error in a change of 1.04 J/m², against a bar of 0.45 and 0.54 for predicting no change"}}, "known_limit": "Against measurements of liquid metals on crystals with a gap, this method's works of separation did worse than predicting no change. They are those of ideal, clean faces, and can be many times the measured ones, above all on diamond, SiC and nitrides.", "warnings": ["Nothing tests how far the two crystals would react in time, or whether this interface could be grown. Other faces, endings or oxygen contents can give very different values."], "substrate": {"formula": "MgF2", "space_group": "P4_2/mnm", "lattice_lengths_A": [4.586, 4.586, 3.027], "face": "(110)", "cells_in_the_ending": 1, "outer_planes_before_relaxing": "F, Mg₂F₂ at 1.3 Å, F at 2.6 Å", "on_the_relaxed_bare_face": "each element's outermost atom lies at a depth of 0.0 Å for F and 1.1 Å for Mg", "hse06_gap_eV": 9.63, "r2scan_rvv10_gap_without_spin_orbit_coupling_eV": 8.14, "spin_orbit_coupling_included": false, "bare_ionisation_energy_eV": 11.37, "bare_electron_affinity_eV": 1.74}, "film": {"formula": "Nb2B3", "space_group": "Cmcm", "lattice_lengths_A": [3.302, 19.476, 3.123], "face": "(010)", "cells_in_the_ending": 1, "outer_planes_before_relaxing": "Nb, B at 0.7 Å, B at 1.7 Å, Nb at 2.6 Å", "on_the_relaxed_bare_face": "each element's outermost atom lies at a depth of 0.0 Å for Nb and 0.7 Å for B", "note": "The lattice lengths are the unstrained crystal's, and the bare levels the strained film's.", "bare_work_function_eV": 4.31}, "fit": "2 cells of Nb₂B₃(010) on 1 of MgF₂(110), with [001] along [001], in 19.6 Å² and 76 atoms; the film is strained by −1.8% and −3.1% in the plane and +1.5% along its normal", "values": {"electron_barrier_eV": 2.53, "hole_barrier_eV": 7.1, "work_of_separation_J_per_m2": 1.06, "shortest_distance_across_A": 2.18, "interface_dipole_eV": 0.04}, "standard_errors": {}, "definitions": {"electron_barrier_eV": "The substrate's conduction edge less the Fermi level.", "hole_barrier_eV": "The Fermi level less the substrate's valence edge.", "work_of_separation_J_per_m2": "The energy to part the interface into two relaxed slabs, with the film still strained.", "shortest_distance_across_A": "The shortest distance between an atom of the substrate and one of the film.", "interface_dipole_eV": "How far joining raises the film's levels against the substrate's, from where a common vacuum level puts them."}, "search": ["the learned potential PET-MAD, with D3's dispersion, relaxed 32 placings, and has a work of separation of 0.97 J/m² for this one", "MgF₂ ends, before relaxing and in one cell of its face, in F, Mg₂F₂ at 1.3 Å, F at 2.6 Å", "Nb₂B₃ ends, before relaxing and in one cell of its face, in Nb, B at 0.7 Å, B at 1.7 Å, Nb at 2.6 Å"], "other_endings": [], "bonding": "shortest distance across 2.18 Å (Nb–F, the film's atom first); contacts within 1.17 times their covalent radii and 0.7 Å of both atoms' shortest: Nb–F 5.1 per nm² at 2.18 Å, Nb–Mg 5.1 per nm² at 3.52 Å", "structure": {"cell_A": [[3.027, 0.0, 0.0], [0.0, 6.486, 0.0], [0.0, 0.0, 51.84]], "symbols": "F Mg Mg F F F F Mg Mg F F F F Mg Mg F F F F Mg Mg F F F F Mg Mg F F F F Mg Mg F F F Nb B B Nb B B Nb B B Nb Nb B B Nb B B Nb B B Nb Nb B B Nb B B Nb B B Nb Nb B B Nb B B Nb B B Nb", "substrate_atoms": 36, "positions_from_the_learned_potential_A": [[3.02, 0.01, 6.55], [0.0, 3.24, 7.96], [1.51, 0.0, 7.7], [1.52, 2.02, 7.75], [1.52, 4.47, 7.74], [3.02, 6.48, 9.11], [3.03, 3.25, 9.86], [0.0, 0.0, 11.08], [1.51, 3.24, 11.16], [1.51, 5.2, 11.12], [1.51, 1.29, 11.11], [0.0, 3.24, 12.41], [0.0, 0.0, 13.09], [0.0, 3.24, 14.37], [1.51, 0.0, 14.37], [1.51, 1.96, 14.37], [1.51, 4.52, 14.37], [0.0, 0.0, 15.65], [0.0, 3.24, 16.34], [0.0, 0.0, 17.62], [1.51, 3.24, 17.62], [1.51, 5.21, 17.62], [1.51, 1.28, 17.62], [0.0, 3.24, 18.9], [0.0, 0.0, 19.58], [3.02, 3.24, 20.84], [1.51, 0.0, 20.84], [1.51, 1.96, 20.9], [1.51, 4.52, 20.9], [3.03, 0.0, 22.16], [3.03, 3.25, 22.85], [3.02, 0.01, 24.1], [1.51, 3.25, 24.1], [1.51, 5.21, 24.16], [1.51, 1.29, 24.15], [3.03, 3.24, 25.39], [1.52, 1.63, 45.29], [0.01, 0.0, 44.58], [1.52, 0.0, 43.63], [0.01, 1.63, 42.7], [1.52, 0.0, 41.81], [0.0, 0.01, 40.9], [1.52, 1.63, 40.01], [0.0, 0.01, 39.09], [1.52, 0.01, 38.13], [0.0, 1.63, 37.38], [1.52, 0.01, 35.5], [0.0, 1.63, 34.75], [1.52, 1.63, 33.79], [0.0, 0.01, 32.87], [1.52, 1.63, 31.97], [0.0, 1.62, 31.07], [1.52, 3.25, 30.16], [0.01, 1.63, 29.24], [1.52, 1.64, 28.31], [0.01, 3.25, 27.52], [1.52, 4.87, 45.29], [0.01, 3.25, 44.58], [1.52, 3.25, 43.63], [0.01, 4.87, 42.7], [1.52, 3.25, 41.81], [0.0, 3.25, 40.9], [1.52, 4.87, 40.01], [0.0, 3.25, 39.09], [1.52, 3.25, 38.13], [0.0, 4.87, 37.38], [1.52, 3.25, 35.5], [0.0, 4.87, 34.75], [1.52, 4.87, 33.79], [0.0, 3.25, 32.87], [1.52, 4.87, 31.97], [0.0, 4.87, 31.07], [1.52, 0.0, 30.18], [0.01, 4.86, 29.24], [1.52, 4.85, 28.31], [0.01, 0.0, 27.61]], "relaxed_positions_A": [[3.02, 0.01, 6.55], [0.0, 3.24, 7.96], [1.51, 0.0, 7.7], [1.52, 2.02, 7.75], [1.52, 4.47, 7.74], [3.02, 6.48, 9.11], [3.03, 3.25, 9.86], [0.0, 0.0, 11.08], [1.51, 3.24, 11.16], [1.51, 5.2, 11.12], [1.51, 1.29, 11.11], [0.0, 3.24, 12.41], [0.0, 0.0, 13.09], [0.0, 3.24, 14.37], [1.51, 0.0, 14.37], [1.51, 1.96, 14.37], [1.51, 4.52, 14.37], [0.0, 0.0, 15.65], [0.0, 3.24, 16.34], [0.0, 0.0, 17.62], [1.51, 3.24, 17.62], [1.51, 5.21, 17.62], [1.51, 1.28, 17.62], [0.0, 3.24, 18.9], [0.0, 0.0, 19.58], [3.03, 3.24, 20.86], [1.51, 0.0, 20.87], [1.51, 1.96, 20.87], [1.51, 4.52, 20.87], [3.03, -0.0, 22.16], [3.03, 3.24, 22.84], [3.03, 0.0, 24.14], [1.51, 3.24, 24.11], [1.51, 5.2, 24.1], [1.51, 1.29, 24.1], [3.03, 3.24, 25.42], [1.52, 1.62, 45.38], [0.01, -0.0, 44.67], [1.52, 0.0, 43.72], [0.01, 1.62, 42.78], [1.52, 0.0, 41.89], [0.0, 0.0, 40.99], [1.52, 1.63, 40.1], [0.01, 0.0, 39.18], [1.52, 0.0, 38.22], [0.01, 1.62, 37.47], [1.52, 0.0, 35.59], [0.01, 1.62, 34.84], [1.52, 1.62, 33.88], [0.01, 0.0, 32.95], [1.52, 1.62, 32.04], [0.01, 1.62, 31.15], [1.52, 3.25, 30.24], [0.01, 1.64, 29.28], [1.52, 1.65, 28.38], [0.0, 3.25, 27.6], [1.52, 4.87, 45.38], [0.01, 3.24, 44.67], [1.52, 3.24, 43.72], [0.01, 4.87, 42.78], [1.52, 3.24, 41.89], [0.0, 3.24, 40.99], [1.52, 4.87, 40.1], [0.01, 3.25, 39.18], [1.52, 3.25, 38.22], [0.01, 4.87, 37.47], [1.52, 3.25, 35.59], [0.01, 4.87, 34.84], [1.52, 4.87, 33.88], [0.01, 3.25, 32.95], [1.52, 4.87, 32.04], [0.01, 4.87, 31.15], [1.52, 0.0, 30.24], [0.01, 4.85, 29.28], [1.52, 4.84, 28.38], [0.01, 0.0, 27.66]], "largest_force_eV_per_A": 0.024}, "run_times": ["structure search with the learned potential PET-MAD and D3 (76 atoms): 145 s on 16 vCPUs (AMD EPYC).", "r²SCAN+rVV10 potentials and edges of a bulk crystal in our DFT code (6 atoms): 3 s on 16 vCPUs (AMD EPYC).", "HSE06 band edges of a bulk crystal in our DFT code (6 atoms): 5 s on 16 vCPUs (Intel Xeon).", "r²SCAN+rVV10 relaxation of a slab in our DFT code, 2 runs (36 to 76 atoms): 57 to 252 s each on 16 vCPUs (AMD EPYC).", "r²SCAN+rVV10 single point of a slab in our DFT code, 2 runs (36 to 76 atoms): 35 to 153 s each on 16 vCPUs (AMD EPYC).", "r²SCAN+rVV10 relaxation of a slab in our DFT code (40 atoms): 83 s on 16 vCPUs (AMD EPYC).", "r²SCAN+rVV10 single point of a slab in our DFT code (40 atoms): 99 s on 16 vCPUs (AMD EPYC)."]}